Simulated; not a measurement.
{"step": "Ta(CO)* → Ta* + CO*", "face": "ε-TaN(10-11)", "method": "r²SCAN+rVV10 single points in two plane-wave PAW programs, our DFT code and VASP 6.6.1 (at 600 eV, mostly on its GW or hard potentials, with real-space projectors and from a rough start in RPBE), on a saddle and the minima on its two sides, as rev-vdW-DF2 made them from a learned potential's path. They share the slab of 96 atoms, the k-mesh and the smearing. Both values are without spin, so that they can be compared. rev-vdW-DF2 found no moment at the saddle, though r²SCAN may have a lower, magnetic state. The minima needn't be the lowest states of the reactants and products, and a star marks what is adsorbed. This tests the programs, and says nothing of the functional's own error.", "bonded": {"before": "Ta to 2 N and 4 Ta; C to 1 Ta", "top": "Ta to 2 N and 4 Ta; C to 1 Ta", "after": "Ta to 2 N and 4 Ta; C to 2 Ta; O to 1 Ta"}, "top_above_the_minimum_before_it_eV": {"our DFT code": 0.989, "VASP": 0.998, "difference": "0.009 eV, 0.9% of their mean size"}, "top_above_the_minimum_after_it_eV": {"our DFT code": 0.301, "VASP": 0.307, "difference": "0.006 eV, 2.0% of their mean size"}, "run_times": ["r²SCAN+rVV10 single point on a slab in our DFT code, with a search for lower electronic states, 3 runs (99 atoms): 311 to 415 s each on 16 vCPUs (AMD EPYC, Intel Xeon)."]}